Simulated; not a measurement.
{"material": "Cmcm HfSi₂(010) on Pbca HfO₂(010)", "family": "metals on semiconductors and insulators", "design": {"substrate": "HfO2 Pbca", "film": "HfSi2", "fit": 1}, "method": "One abrupt interface between two stoichiometric slabs in vacuum, at 0 K, with the film strained to the substrate. Each crystal was relaxed beforehand in r²SCAN+rVV10 in VASP. The learned potential PET-MAD ranked its faces and endings, and with D3 chose the arrangement, and but for a ferromagnet set the film's thinning and inner displacements and each slab's far face, which DFT holds as they are. r²SCAN+rVV10 in our DFT code (PAW, 480 eV, dipole correction) relaxed up to 6 Å on each side of the interface, and the same atoms of each slab alone, for up to three pairs of endings. The values are those of the pair with the highest work of separation less what its two cuts cost in the potential. Band edges are those of the unstrained bulk crystals in HSE06, plus any spin–orbit shift from r²SCAN in VASP, lined up by the atoms' potentials in each slab's middle, and followed to the interface along any field there.", "check_against_measurements": {"summary": "The barriers were compared with published measurements on 249 pairs, whatever face was measured and with a pair's two barriers related by its measured gap, and were 0.45 eV off for electrons and 0.53 for holes (root mean square), with the largest misses on wide gaps. Their differences between two substrates under one metal beat predicting none, though for electrons only narrowly without the gaps of over 5 eV, but those between two metals on one substrate didn't: they were 0.44 eV off against 0.38, though 70% of those measured at 0.2 eV or more had the right sign. The works were compared with those of 62 pairs, mostly from liquid drops on ceramics or glass and then raised by 28% (the median by which the solid metals' calculated surface energies exceed their liquids' measured surface tensions), and were 0.76 J/m² too high on average, most of all on nitrides, SiC and diamond, and their differences were worse than predicting none (1.04 against 0.54 J/m²). The dipole is unchecked. Where two metals' barriers were calculated to differ by 0.65 eV or more, the measured difference was typically a third of that, so a ranking of metals is the calculation's, and may not hold in real contacts. The 25 electron barriers that were calculated at 0.6 eV or less, with 1.5 eV or more for holes, were 0.5 eV too low on average. About a fifth of the library was added after this comparison: most of its magnets, ordered alloys and semimetals, every crystal of over 24 atoms, and those with Pr, Nd or a noble gas. Eleven electron barriers with those metals, seven of them Cr's, were then 0.77 eV off, or 0.43 without Cr on BN, which was 2.2 eV too low. Three more were stopped unfinished.", "properties": {"electron barrier": {"bar": "missed, with an error in a change of substrate of 0.63 eV, against a bar of 0.40 and 1.31 for predicting no change", "least_change_taken_as_resolved": "0.65 eV"}, "hole barrier": {"bar": "missed, with an error in a change of substrate of 0.80 eV, against a bar of 0.40 and 1.71 for predicting no change", "least_change_taken_as_resolved": "0.8 eV"}}, "failed": {"a barrier's change between two metals on one substrate": "an error of 0.44 eV, against a bar of 0.40 and 0.38 for predicting no change", "work of separation": "an error in a change of 1.04 J/m², against a bar of 0.45 and 0.54 for predicting no change"}}, "known_limit": "Against measurements of liquid metals on crystals with a gap, this method's works of separation did worse than predicting no change. They are those of ideal, clean faces, and can be many times the measured ones, above all on diamond, SiC and nitrides. Where a line on other endings gives only their values, their warnings weren't printed. Such an ending may have a field, charge in its bands, next to no gap or rearranged atoms, as about half of those in a test of junctions did.", "warnings": ["Nothing tests whether the two crystals would react, or whether this interface could be grown. Other faces, endings or oxygen contents can give very different values."], "substrate": {"formula": "HfO2", "space_group": "Pbca", "lattice_lengths_A": [5.037, 9.968, 5.214], "face": "(010)", "cells_in_the_ending": 1, "outer_planes_before_relaxing": "O₂, Hf₂ at 0.9 Å, O₂ at 1.8 Å, O₂ at 2.3 Å", "hse06_gap_eV": 6.01, "spin_orbit_coupling_included": true, "bare_ionisation_energy_eV": 8.65, "bare_electron_affinity_eV": 2.64}, "film": {"formula": "HfSi2", "space_group": "Cmcm", "lattice_lengths_A": [3.649, 14.542, 3.638], "face": "(010)", "cells_in_the_ending": 1, "outer_planes_before_relaxing": "Hf, Si at 0.8 Å, Si at 2.3 Å", "bare_work_function_eV": 4.57}, "fit": "2 cells of HfSi₂(010) on 1 of HfO₂(010), with [10-1] along [100], in 26.3 Å² and 72 atoms; the film is strained by +1.2% and −2.3% in the plane and +0.7% along its normal", "values": {"electron_barrier_eV": 1.54, "hole_barrier_eV": 4.47, "work_of_separation_J_per_m2": 2.48, "shortest_distance_across_A": 2.03, "interface_dipole_eV": 0.39}, "standard_errors": {}, "definitions": {"electron_barrier_eV": "The substrate's conduction edge less the Fermi level.", "hole_barrier_eV": "The Fermi level less the substrate's valence edge.", "work_of_separation_J_per_m2": "The energy to part the interface into two relaxed slabs, with the film still strained.", "shortest_distance_across_A": "The shortest distance between an atom of the substrate and one of the film.", "interface_dipole_eV": "How far joining raises the film's levels against the substrate's, from where a common vacuum level puts them."}, "search": ["the learned potential PET-MAD, with D3's dispersion, relaxed 30 placings of 3 pairs of endings, and has a work of separation of 2.86 J/m² for this one", "HfO₂ ends, before relaxing and in one cell of its face, in O₂, Hf₂ at 0.9 Å, O₂ at 1.8 Å, O₂ at 2.3 Å", "HfSi₂ ends, before relaxing and in one cell of its face, in Hf, Si at 0.8 Å, Si at 2.3 Å"], "other_endings": ["in the same DFT with HfSi₂ ending in Si₂, Hf at 2.1 Å, Si at 2.9 Å, which ranks 0.18 J/m² behind: electron barrier 0.93 eV, hole barrier 5.08 eV, dipole +1.82 eV and work of separation 2.31 J/m²", "in the same DFT with HfSi₂ ending in Si, Hf at 0.8 Å, Si₂ at 2.9 Å, which ranks 0.30 J/m² behind: electron barrier 1.51 eV, hole barrier 4.50 eV, dipole +0.21 eV and work of separation 2.01 J/m²"], "bonding": "shortest distance across 2.03 Å (Hf–O, the film's atom first); contacts within 1.17 times their covalent radii and 0.7 Å of both atoms' shortest: Hf–O 7.6 per nm² at 2.03–2.04 Å, Si–Hf 3.8 per nm² at 3.34 Å", "structure": {"cell_A": [[5.037, 0.0, 0.0], [0.0, 5.214, 0.0], [0.0, 0.0, 48.0]], "symbols": "O O Hf Hf O O O O Hf Hf O O O O Hf Hf O O O O Hf Hf O O O O Hf Hf O O O O Hf Hf O O O O Hf Hf O O O O Hf Hf O O Si Si Hf Si Si Hf Si Si Hf Si Si Hf Si Si Hf Si Si Hf Si Si Hf Si Si Hf", "substrate_atoms": 48, "positions_from_the_learned_potential_A": [[4.57, 4.41, 7.34], [2.06, 3.42, 7.34], [3.69, 2.94, 8.35], [1.17, 4.88, 8.35], [2.49, 1.2, 9.15], [5.0, 1.41, 9.15], [2.56, 3.92, 9.77], [0.04, 3.9, 9.77], [1.27, 2.38, 10.6], [3.79, 0.23, 10.6], [0.63, 0.66, 11.54], [3.15, 1.95, 11.55], [3.17, 4.57, 12.36], [0.65, 3.25, 12.36], [3.81, 2.79, 13.3], [1.29, 5.03, 13.3], [5.02, 1.24, 14.22], [2.51, 1.36, 14.22], [0.01, 3.97, 14.68], [2.53, 3.85, 14.68], [1.23, 2.42, 15.6], [3.75, 0.18, 15.6], [1.86, 0.64, 16.53], [4.37, 1.96, 16.53], [4.37, 4.57, 17.35], [1.86, 3.25, 17.35], [3.75, 2.79, 18.29], [1.23, 5.03, 18.29], [2.53, 1.24, 19.2], [0.01, 1.36, 19.2], [2.51, 3.97, 19.67], [5.02, 3.85, 19.67], [1.29, 2.42, 20.58], [3.81, 0.18, 20.58], [0.63, 0.66, 21.57], [3.15, 1.94, 21.57], [3.17, 4.56, 22.37], [0.65, 3.26, 22.37], [3.82, 2.79, 23.27], [1.3, 5.03, 23.27], [0.05, 1.29, 24.22], [2.57, 1.32, 24.22], [0.01, 4.02, 24.72], [2.53, 3.81, 24.72], [1.22, 2.4, 25.59], [3.74, 0.21, 25.58], [1.79, 0.57, 26.39], [4.3, 2.05, 26.39], [0.39, 1.27, 40.66], [2.91, 1.28, 40.66], [4.17, 5.19, 38.5], [4.17, 2.58, 37.82], [0.39, 3.89, 36.25], [0.39, 1.28, 35.47], [1.65, 5.19, 33.36], [4.17, 5.19, 33.36], [0.39, 3.88, 31.28], [0.39, 1.27, 30.49], [4.16, 5.16, 28.86], [4.16, 2.56, 28.35], [2.91, 3.88, 40.66], [0.39, 3.89, 40.66], [1.65, 2.58, 38.5], [1.65, 5.19, 37.82], [2.9, 1.28, 36.25], [2.9, 3.89, 35.47], [4.17, 2.58, 33.36], [1.65, 2.58, 33.36], [2.91, 1.28, 31.28], [2.91, 3.89, 30.5], [1.64, 2.62, 28.87], [1.65, 0.0, 28.34]], "relaxed_positions_A": [[4.57, 4.41, 7.34], [2.06, 3.42, 7.34], [3.69, 2.94, 8.35], [1.17, 4.88, 8.35], [2.49, 1.2, 9.15], [5.0, 1.41, 9.15], [2.56, 3.92, 9.77], [0.04, 3.9, 9.77], [1.27, 2.38, 10.6], [3.79, 0.23, 10.6], [0.63, 0.66, 11.54], [3.15, 1.95, 11.55], [3.17, 4.57, 12.36], [0.65, 3.25, 12.36], [3.81, 2.79, 13.3], [1.29, 5.03, 13.3], [5.02, 1.24, 14.22], [2.51, 1.36, 14.22], [0.01, 3.97, 14.68], [2.53, 3.85, 14.68], [1.23, 2.42, 15.6], [3.75, 0.18, 15.6], [1.86, 0.64, 16.53], [4.37, 1.96, 16.53], [4.37, 4.57, 17.35], [1.86, 3.25, 17.35], [3.75, 2.79, 18.29], [1.23, 5.03, 18.29], [2.53, 1.24, 19.2], [0.01, 1.36, 19.2], [2.51, 3.97, 19.67], [5.02, 3.85, 19.67], [1.29, 2.42, 20.58], [3.81, 0.18, 20.58], [0.66, 0.65, 21.52], [3.18, 1.96, 21.52], [3.18, 4.56, 22.34], [0.67, 3.26, 22.34], [3.82, 2.79, 23.27], [1.3, 5.03, 23.27], [0.06, 1.28, 24.17], [2.58, 1.32, 24.18], [-0.01, 4.01, 24.67], [2.51, 3.81, 24.67], [1.21, 2.42, 25.57], [3.72, 0.18, 25.59], [1.78, 0.6, 26.36], [4.33, 1.99, 26.37], [0.36, 1.3, 40.73], [2.88, 1.31, 40.72], [4.13, 5.22, 38.57], [4.13, 2.61, 37.89], [0.35, 3.92, 36.32], [0.35, 1.31, 35.54], [1.62, 5.22, 33.43], [4.13, 5.22, 33.43], [0.35, 3.91, 31.33], [0.36, 1.3, 30.52], [4.12, 5.23, 28.91], [4.15, 2.65, 28.28], [2.88, 3.91, 40.73], [0.36, 3.92, 40.72], [1.62, 2.61, 38.57], [1.61, 5.22, 37.89], [2.87, 1.31, 36.32], [2.87, 3.92, 35.54], [4.13, 2.61, 33.43], [1.62, 2.61, 33.43], [2.88, 1.31, 31.32], [2.87, 3.92, 30.52], [1.63, 2.6, 28.91], [1.62, -0.04, 28.29]], "largest_force_eV_per_A": 0.026}, "run_times": ["structure search with the learned potential PET-MAD and D3 (72 atoms): 120 s on 16 vCPUs (AMD EPYC).", "r²SCAN+rVV10 potentials and edges of a bulk crystal in our DFT code (24 atoms): 12 s on 16 vCPUs (Intel Xeon).", "HSE06 band edges of a bulk crystal in our DFT code (24 atoms): 25 s on 60 vCPUs (AMD EPYC).", "r²SCAN+rVV10 relaxation of a slab in our DFT code, 7 runs (24 to 72 atoms): 40 to 309 s each on 16 vCPUs (AMD EPYC, Intel Xeon).", "r²SCAN+rVV10 single point of a slab in our DFT code, 7 runs (24 to 72 atoms): 16 to 136 s each on 16 vCPUs (AMD EPYC)."]}